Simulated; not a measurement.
{"formula": "Ba3Ho2WO9", "space_group": "P-3m1", "property": "orbital make-up of the electronic states", "method": {"name": "r²SCAN, with Löwdin's projections of the states", "program": "our DFT code", "known_error": "In our tests on 61 crystals, our DFT code and VASP agreed within 0.05 eV on a centre and 1 point on a share nine times in ten, but another choice of orbitals often changes a share by 10 to 60% of itself, and typically moves a centre by 0.1 eV, or by 0.3 for an early metal's d and 0.7 for a metal's p."}, "notes": ["Our DFT code projects the states on free atoms' orbitals, made orthogonal by Löwdin's method, and our own script averages over energy, so counts and shares are approximate.", "A shell's centre is the mean energy of the middle 80% of its filled states, over all its element's atoms, and its marks are the means around their 10% and 90% points. Its count includes its share of the bonds, so a formally empty shell has one too.", "What a shell has below the lowest energy that is counted, as in the 2s bands of N, O and F, is left out, so its count can be short.", "Energies are from the valence-band top, and states are counted down to −12 eV, or −17 for Ba 5p. A shell may have gaps between its marks, so its centre is a mean and needn't be a level. Weight in a distant band can pull a mark far out, and the centre too.", "The shares of the highest filled and the lowest empty state are means over any states that are degenerate with them. Those within 0.3 eV can differ, since a flatter band nearby can outweigh that state.", "The rest of the states lies in shells that aren't named, such as most elements' outer s, or in no orbital, as between the atoms. Most metals' empty p shells aren't projected on, so their neighbours' counts and shares take in part of that weight.", "The empty d shell of Ba is projected on for the shares, and not for the counts.", "The d shells of Ba and Ho are wide enough to take in part of the neighbours' states, so their weight in the filled states can be too high.", "These states are calculated without spin–orbit coupling, which would split Ba 5p and W 5d.", "The remaining notes are on the crystal's structure and ground state.", "Ho is calculated as trivalent, with its 4f electrons held in the core, so their moment and levels are left out. Its PAW file is pslibrary's, regenerated with an added f projector that was set by agreement with VASP.", "The gap in r²SCAN is usually too narrow, but the 4f levels that are left out, above all Pr's and Tb's, can really lie inside a wide gap, and make the real one narrower still.", "The ground state's values with spin–orbit coupling are our DFT code's without it, plus the changes that VASP finds in r²SCAN, since our DFT code can't add it with our PAW files that hold 4f electrons in the core."], "structure": {"cell": {"a": 6.02, "c": 7.353}, "sites": [["Ba", "1a", 0, 0, 0], ["Ba", "2d", "1/3", "2/3", 0.3146], ["Ho", "2d", "1/3", "2/3", 0.8294], ["W", "1b", 0, 0, 0.5], ["O", "3e", 0.5, 0, 0], ["O", "6i", 0.1517, 0.8483, 0.6499]], "relaxed_in": "r²SCAN", "starting_structure": "a guess, made by putting other elements into another crystal's structure, and relaxing or resizing it with learned potentials"}, "values": {"filled_shells": {"Ba 5p": {"electrons_per_atom": 5.9, "centre_eV": -11.1, "lower_mark_eV": -11.3, "upper_mark_eV": -10.6}, "Ho 5d": {"electrons_per_atom": 1.4, "centre_eV": -2.25, "lower_mark_eV": -6.2, "upper_mark_eV": -1.0}, "W 5d": {"electrons_per_atom": 3.1, "centre_eV": -4.39, "lower_mark_eV": -4.9, "upper_mark_eV": -3.9}, "O 2p": {"electrons_per_atom": 5.0, "centre_eV": -1.86, "lower_mark_eV": -4.4, "upper_mark_eV": -0.5}}, "shares_within_0.3_eV_of_the_valence_band_top_percent": {"O 2p": 94, "Ba 5d": 3, "Ho 5d": 1, "the rest": 2}, "shares_within_0.3_eV_of_the_conduction_band_bottom_percent": {"W 5d": 57, "O 2p": 19, "Ho 5d": 11, "Ba 5d": 8, "the rest": 4}, "shares_of_the_highest_filled_state_percent": {"O 2p": 98, "the rest": 2}, "shares_of_the_lowest_empty_state_percent": {"W 5d": 53, "Ho 5d": 19, "O 2p": 15, "Ba 5d": 7, "the rest": 5}}, "ground_state": {"method": "r²SCAN", "program": "our DFT code", "energy_above_hull_meV_per_atom": 0, "magnetic_order_without_4f_moments": "none"}, "notes_on_the_results": {"notes": ["The highest energy at which Ba 5p holds most of the states is −10.81 eV, and the next band begins 5.85 eV above that."]}, "run_times": {"this_property": ["Our DFT code, r²SCAN single point with density of states, 2 runs (15 atoms, 100 k-points, 968-point k-mesh for the density of states): 11 to 13 s each on 16 vCPUs (AMD EPYC).", "Of these, the runs added for the analysis of the shells (methods run: r²SCAN) used 2.9 vCPU-minutes.", "Of these, the runs added for the analysis of the band edges (methods run: r²SCAN) used 3.5 vCPU-minutes.", "A calculation may also rest on runs that weren't added for it."]}}